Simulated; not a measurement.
{"material": "Fm-3m Mg₂Si(110) on P2₁/m ZrS₃(001)", "family": "junctions of semiconductors and insulators", "design": {"substrate": "ZrS3", "film": "Mg2Si", "fit": 1}, "method": "One abrupt interface between two stoichiometric slabs in vacuum, at 0 K, with the film strained to the substrate. Indices are on the axes of each space group's standard setting. Each crystal was relaxed beforehand in r²SCAN+rVV10 in VASP. The learned potential PET-MAD ranked its faces and endings, and with D3 chose the arrangement, and but for magnetic metals and some other magnets set the film's thinning and inner displacements and each slab's far face, which DFT holds as they are. r²SCAN+rVV10 in our DFT code (PAW, 480 eV, dipole correction) relaxed up to 6 Å on each side of the interface, and the same atoms of each slab alone, for up to three pairs of endings. The values are those of the pair with the highest work of separation less the cost of its two cuts, which is the potential's less what the bare slabs gain in DFT. Band edges are those of the unstrained bulk crystals in HSE06, plus any spin–orbit shift from r²SCAN in VASP, lined up by the atoms' potentials in each slab's middle, and followed to the interface along any field there.", "check_against_measurements": {"summary": "The valence offsets were compared with published measurements on 103 pairs, whatever face was measured, and the conduction offsets on 40, many of them derived from measured gaps. They were 0.91 and 0.93 eV off (root mean square). Half of the valence offsets were within 0.38 eV, but 19 missed by over 1 eV, and the worst by 3.9 eV. Sorted afterwards, those with a face that is said to be made neutral by a partly filled plane, or with a warning of a field, did no better than predicting no change, and those with a gap of over 6 eV were about 1.2 eV off. The work and the dipole are unchecked. About a fifth of the library was added after this comparison: most of its magnets, ordered alloys and semimetals, every crystal of over 24 atoms, and those with Pr, Nd or a noble gas.", "properties": {"valence offset": {"bar": "missed, with a mean error in a change of 0.92 eV, against a bar of 0.35 and 1.76 for predicting no change", "least_change_taken_as_resolved": "0.95 eV"}, "conduction offset": {"bar": "missed, with a mean error in a change of 0.70 eV, against a bar of 0.35 and 1.42 for predicting no change", "least_change_taken_as_resolved": "0.95 eV"}}}, "known_limit": "Our DFT code often warns that a k-mesh, which is shifted off Γ, lacks the crystal's symmetry. For 107 bulk crystals with that warning, the HSE06 gaps were within 0.1 eV of VASP's. Its effect on the slabs is untested.", "warnings": ["Nothing tests how far the two crystals would react in time, or whether this interface could be grown. Other faces, endings or oxygen contents can give very different values."], "caution": "Some of these results are doubtful; see the notes after them.", "substrate": {"formula": "ZrS3", "space_group": "P2_1/m", "lattice_lengths_A": [5.143, 3.637, 9.022], "face": "(001)", "cells_in_the_ending": 1, "outer_planes_before_relaxing": "S₂, Zr at 1.6 Å, S at 2.5 Å", "on_the_relaxed_bare_face": "each element's outermost atom lies at a depth of 0.0 Å for S and 1.6 Å for Zr", "hse06_gap_eV": 1.97, "r2scan_rvv10_gap_without_spin_orbit_coupling_eV": 1.43, "spin_orbit_coupling_included": true, "bare_ionisation_energy_eV": 6.6, "bare_electron_affinity_eV": 4.64}, "film": {"formula": "Mg2Si", "space_group": "Fm-3m", "lattice_lengths_A": [6.322, 6.322, 6.322], "face": "(110)", "cells_in_the_ending": 1, "outer_planes_before_relaxing": "Mg₂Si, Mg₂Si at 2.2 Å", "on_the_relaxed_bare_face": "each element's outermost atom lies at a depth of 0.0 Å for Si and 0.1 Å for Mg", "note": "The lattice lengths are the unstrained crystal's, and the bare levels the strained film's.", "hse06_gap_eV": 0.54, "r2scan_rvv10_gap_without_spin_orbit_coupling_eV": 0.4, "spin_orbit_coupling_included": false, "bare_ionisation_energy_eV": 4.19, "bare_electron_affinity_eV": 3.65}, "fit": "2 cells of Mg₂Si(110) on 3 of ZrS₃(001), with [001] along [1-10], in 56.1 Å² and 132 atoms; the film is strained by −0.4% and −0.4% in the plane and +0.3% along its normal", "values": {"valence_offset_eV": 1.07, "conduction_offset_eV": -0.36, "work_of_separation_J_per_m2": 0.91, "shortest_distance_across_A": 2.33, "interface_dipole_eV": -1.34, "alignment": "straddling (type I), with the lower conduction edge in Mg₂Si and the higher valence edge in Mg₂Si"}, "standard_errors": {}, "definitions": {"valence_offset_eV": "The film's valence edge less the substrate's.", "conduction_offset_eV": "The film's conduction edge less the substrate's.", "work_of_separation_J_per_m2": "The energy to part the interface into two relaxed slabs, with the film still strained.", "shortest_distance_across_A": "The shortest distance between an atom of the substrate and one of the film.", "interface_dipole_eV": "How far joining raises the film's levels against the substrate's, from where a common vacuum level puts them."}, "search": ["the learned potential PET-MAD, with D3's dispersion, relaxed 32 placings, and has a work of separation of 1.10 J/m² for this one", "ZrS₃ ends, before relaxing and in one cell of its face, in S₂, Zr at 1.6 Å, S at 2.5 Å", "Mg₂Si ends, before relaxing and in one cell of its face, in Mg₂Si, Mg₂Si at 2.2 Å"], "other_endings": [], "bonding": "shortest distance across 2.33 Å (Si–S, the film's atom first); contacts within 1.17 times their covalent radii and 0.7 Å of both atoms' shortest: Si–S 3.6 per nm² at 2.33 Å, Mg–S 7.1 per nm² at 2.51 Å", "structure": {"cell_A": [[3.637, 5.143, 0.0], [-7.273, 5.143, 0.0], [0.0, 0.0, 60.48]], "symbols": "S S Zr S S Zr S S S S Zr S S Zr S S S S Zr S S Zr S S S S Zr S S Zr S S S S Zr S S Zr S S S S Zr S S Zr S S S S Zr S S Zr S S S S Zr S S Zr S S S S Zr S S Zr S S Mg Mg Si Mg Mg Si Mg Mg Si Mg Mg Si Mg Mg Si Mg Mg Si Mg Mg Si Mg Mg Si Mg Mg Si Mg Mg Si Mg Mg Si Mg Mg Si Mg Mg Si Mg Mg Si Mg Mg Si Mg Mg Si Mg Mg Si Mg Mg Si Mg Mg Si Mg Mg Si", "substrate_atoms": 72, "positions_from_the_learned_potential_A": [[-6.36, 5.06, 7.21], [-2.73, 7.12, 7.22], [-0.91, 6.09, 8.79], [-4.55, 3.52, 9.7], [-2.73, 6.08, 10.65], [-2.73, 8.66, 11.56], [-0.91, 7.62, 13.12], [-4.55, 4.54, 13.14], [-2.73, 6.23, 16.16], [-2.73, 8.29, 16.18], [-0.91, 7.25, 17.74], [-4.55, 4.68, 18.64], [-2.73, 7.25, 19.61], [-6.36, 4.68, 20.51], [-4.55, 3.64, 22.07], [-0.91, 5.7, 22.09], [-2.73, 7.39, 25.11], [-2.73, 9.46, 25.13], [-4.55, 3.27, 26.69], [-0.93, 5.86, 27.65], [-2.75, 8.41, 28.55], [-2.73, 5.85, 29.51], [-4.54, 4.35, 30.97], [-0.9, 7.34, 30.97], [0.91, 5.06, 7.21], [0.9, 1.98, 7.22], [-4.55, 6.09, 8.79], [-4.55, 8.66, 9.7], [-6.37, 6.08, 10.65], [0.91, 3.52, 11.56], [-4.55, 7.62, 13.12], [2.73, 4.54, 13.14], [-6.36, 6.23, 16.16], [0.91, 3.15, 16.18], [-4.55, 7.25, 17.74], [2.73, 4.68, 18.64], [0.91, 2.11, 19.61], [0.91, 4.68, 20.51], [-4.55, 8.78, 22.07], [-4.55, 5.7, 22.09], [0.91, 2.25, 25.11], [0.91, 4.31, 25.13], [-4.55, 8.42, 26.69], [-4.52, 5.83, 27.65], [0.91, 3.27, 28.56], [-6.32, 5.81, 29.46], [2.71, 4.75, 31.02], [-4.55, 7.12, 31.0], [-2.73, 5.06, 7.21], [-2.73, 1.98, 7.22], [-0.91, 0.95, 8.79], [-0.91, 3.52, 9.7], [0.91, 6.08, 10.65], [-2.73, 3.52, 11.56], [-0.91, 2.47, 13.12], [-0.91, 4.54, 13.14], [0.91, 6.23, 16.16], [-2.73, 3.15, 16.18], [-0.91, 2.11, 17.74], [-0.91, 4.68, 18.64], [-2.73, 2.11, 19.61], [-2.73, 4.68, 20.51], [-0.91, 3.64, 22.07], [2.73, 5.7, 22.09], [-2.73, 2.25, 25.11], [-2.73, 4.31, 25.13], [-0.91, 3.27, 26.69], [-0.91, 0.7, 27.65], [-2.7, 3.28, 28.55], [0.87, 5.89, 29.47], [-0.9, 4.58, 31.0], [-0.88, 1.8, 31.03], [-5.52, 5.75, 53.15], [-3.56, 8.52, 53.15], [-0.9, 0.71, 53.27], [1.84, 4.59, 51.03], [-0.01, 1.97, 51.03], [-4.54, 7.14, 51.04], [-5.45, 5.85, 48.77], [-3.63, 8.42, 48.77], [-0.9, 0.71, 48.77], [1.83, 4.57, 46.53], [0.01, 2.0, 46.53], [-4.54, 7.14, 46.53], [-5.45, 5.85, 44.28], [-3.63, 8.42, 44.28], [-0.9, 0.71, 44.28], [1.83, 4.57, 42.04], [0.01, 2.0, 42.04], [-4.54, 7.14, 42.04], [-5.45, 5.85, 39.8], [-3.63, 8.42, 39.8], [-0.9, 0.71, 39.8], [1.82, 4.56, 37.6], [0.01, 2.0, 37.6], [-4.54, 7.14, 37.56], [-5.47, 5.8, 35.4], [-3.59, 8.46, 35.4], [-0.9, 0.71, 35.4], [1.81, 4.49, 33.33], [0.03, 2.06, 33.33], [-4.54, 7.11, 33.25], [-1.88, 3.18, 53.15], [0.08, 5.95, 53.15], [-4.54, 3.28, 53.27], [-1.79, 7.16, 51.03], [-3.64, 4.54, 51.03], [-0.9, 4.57, 51.04], [-1.81, 3.28, 48.77], [0.01, 5.85, 48.77], [-4.54, 3.28, 48.77], [-1.81, 7.14, 46.53], [-3.63, 4.57, 46.53], [-0.9, 4.57, 46.53], [-1.81, 3.28, 44.28], [0.01, 5.85, 44.28], [-4.54, 3.28, 44.28], [-1.81, 7.14, 42.04], [-3.63, 4.57, 42.04], [-0.9, 4.57, 42.04], [-1.81, 3.28, 39.8], [0.01, 5.85, 39.8], [-4.54, 3.28, 39.8], [-1.81, 7.13, 37.59], [-3.63, 4.57, 37.59], [-0.9, 4.57, 37.56], [-1.84, 3.24, 35.4], [0.04, 5.9, 35.4], [-4.54, 3.28, 35.39], [-1.83, 7.1, 33.27], [-3.61, 4.6, 33.27], [-0.9, 4.59, 33.25]], "relaxed_positions_A": [[-6.36, 5.06, 7.21], [-2.73, 7.12, 7.22], [-0.91, 6.09, 8.79], [-4.55, 3.52, 9.7], [-2.73, 6.08, 10.65], [-2.73, 8.66, 11.56], [-0.91, 7.62, 13.12], [-4.55, 4.54, 13.14], [-2.73, 6.23, 16.16], [-2.73, 8.29, 16.18], [-0.91, 7.25, 17.74], [-4.55, 4.68, 18.64], [-2.73, 7.25, 19.61], [-6.36, 4.68, 20.51], [-4.55, 3.64, 22.07], [-0.91, 5.7, 22.09], [-2.73, 7.39, 25.11], [-2.73, 9.46, 25.13], [-4.55, 3.27, 26.69], [-0.93, 5.86, 27.59], [-2.74, 8.41, 28.54], [-2.73, 5.85, 29.53], [-4.55, 4.36, 30.97], [-0.9, 7.34, 30.97], [0.91, 5.06, 7.21], [0.9, 1.98, 7.22], [-4.55, 6.09, 8.79], [-4.55, 8.66, 9.7], [-6.37, 6.08, 10.65], [0.91, 3.52, 11.56], [-4.55, 7.62, 13.12], [2.73, 4.54, 13.14], [-6.36, 6.23, 16.16], [0.91, 3.15, 16.18], [-4.55, 7.25, 17.74], [2.73, 4.68, 18.64], [0.91, 2.11, 19.61], [0.91, 4.68, 20.51], [-4.55, 8.78, 22.07], [-4.55, 5.7, 22.09], [0.91, 2.25, 25.11], [0.91, 4.31, 25.13], [-4.55, 8.42, 26.69], [-4.52, 5.83, 27.59], [0.91, 3.27, 28.55], [-6.29, 5.81, 29.46], [2.71, 4.77, 31.01], [-4.53, 7.09, 30.97], [-2.73, 5.06, 7.21], [-2.73, 1.98, 7.22], [-0.91, 0.95, 8.79], [-0.91, 3.52, 9.7], [0.91, 6.08, 10.65], [-2.73, 3.52, 11.56], [-0.91, 2.47, 13.12], [-0.91, 4.54, 13.14], [0.91, 6.23, 16.16], [-2.73, 3.15, 16.18], [-0.91, 2.11, 17.74], [-0.91, 4.68, 18.64], [-2.73, 2.11, 19.61], [-2.73, 4.68, 20.51], [-0.91, 3.64, 22.07], [2.73, 5.7, 22.09], [-2.73, 2.25, 25.11], [-2.73, 4.31, 25.13], [-0.91, 3.27, 26.69], [-0.91, 0.7, 27.63], [-2.72, 3.28, 28.54], [0.83, 5.88, 29.45], [-0.92, 4.61, 30.97], [-0.89, 1.78, 31.01], [-5.52, 5.75, 53.29], [-3.56, 8.52, 53.29], [-0.9, 0.7, 53.41], [1.84, 4.59, 51.16], [-0.01, 1.97, 51.16], [-4.54, 7.14, 51.18], [-5.45, 5.85, 48.9], [-3.63, 8.42, 48.9], [-0.9, 0.71, 48.9], [1.83, 4.56, 46.66], [0.01, 1.99, 46.66], [-4.54, 7.13, 46.66], [-5.45, 5.85, 44.42], [-3.63, 8.42, 44.42], [-0.9, 0.71, 44.42], [1.83, 4.56, 42.18], [0.01, 1.99, 42.18], [-4.54, 7.13, 42.18], [-5.45, 5.85, 39.93], [-3.63, 8.42, 39.93], [-0.9, 0.71, 39.93], [1.82, 4.56, 37.69], [0.01, 2.0, 37.69], [-4.54, 7.13, 37.68], [-5.46, 5.81, 35.47], [-3.6, 8.44, 35.47], [-0.9, 0.71, 35.47], [1.81, 4.5, 33.33], [0.02, 2.06, 33.33], [-4.54, 7.12, 33.31], [-1.88, 3.18, 53.29], [0.08, 5.95, 53.29], [-4.54, 3.27, 53.41], [-1.79, 7.16, 51.16], [-3.65, 4.54, 51.16], [-0.9, 4.57, 51.18], [-1.81, 3.28, 48.9], [0.01, 5.85, 48.9], [-4.54, 3.28, 48.9], [-1.81, 7.13, 46.66], [-3.63, 4.56, 46.66], [-0.9, 4.56, 46.66], [-1.81, 3.28, 44.42], [0.01, 5.85, 44.42], [-4.54, 3.28, 44.42], [-1.81, 7.13, 42.18], [-3.63, 4.56, 42.18], [-0.9, 4.56, 42.18], [-1.81, 3.28, 39.93], [0.01, 5.85, 39.93], [-4.54, 3.28, 39.93], [-1.81, 7.13, 37.7], [-3.63, 4.57, 37.7], [-0.9, 4.56, 37.68], [-1.84, 3.26, 35.47], [0.02, 5.89, 35.47], [-4.54, 3.28, 35.46], [-1.83, 7.1, 33.29], [-3.61, 4.6, 33.29], [-0.9, 4.58, 33.31]], "largest_force_eV_per_A": 0.027}, "notes_on_the_results": {"warnings": ["The joined cell has next to no gap in r²SCAN, so the offsets depend on how the states there are filled.", "The crystals have begun to react or mix, and the values include that. These atoms have lost at least half of their shortest bonds to their own crystal, and are bonded to the other: 2 S of ZrS₃ (from S to Si)."]}, "run_times": ["structure search with the learned potential PET-MAD and D3 (132 atoms): 150 s on 16 vCPUs (AMD EPYC).", "r²SCAN+rVV10 potentials and edges of a bulk crystal in our DFT code, 2 runs (3 to 8 atoms): 5 to 8 s each on 16 vCPUs (AMD EPYC).", "HSE06 band edges of a bulk crystal in our DFT code, 2 runs (3 to 8 atoms): 7 to 9 s each on 16 vCPUs (AMD EPYC).", "r²SCAN+rVV10 relaxation of a slab in our DFT code, 3 runs (60 to 132 atoms): 37 to 250 s each on 16 vCPUs (AMD EPYC, Intel Xeon).", "r²SCAN+rVV10 single point of a slab in our DFT code, 3 runs (60 to 132 atoms): 30 to 154 s each on 16 vCPUs (AMD EPYC, Intel Xeon)."]}